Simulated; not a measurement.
{"formula": "K2MgPt2O6", "space_group": "C2/m", "property": "Bader charges", "method": {"name": "r²SCAN, with Bader's analysis of the density", "program": "our DFT code", "known_error": "In our tests on over 100 crystals, our DFT code's and VASP's mean charges of an element differed by 0.01 e in the median, and by about 0.3 e at most, in perchlorates, where our DFT code's match a calculation with all the electrons."}, "notes": ["A Bader charge is not an oxidation state: in a salt it's usually smaller, and in an alloy it also counts how the atoms share the space.", "Our own script averages the atoms' charges, and gives any maximum of the density on a bond between two like atoms of a non-metal or metalloid to those atoms.", "The values leave out spin–orbit coupling.", "The remaining notes are on the crystal's structure and ground state.", "In our tests on compounds of Rh, Ir, Pd, Pt or Au with oxygen or a halogen, the gap in r²SCAN was typically 30 to 50% narrower than HSE06's, which may itself be too wide.", "With spin–orbit coupling a gap in r²SCAN is usually too narrow, so it needn't be nearer the real one than the gap without."], "values": {"mean_charges_e": {"K": 0.85, "Mg": 1.75, "Pt": 1.52, "O": -1.08}, "mean_basin_volumes_Å3": {"K": 18.0, "Mg": 4.7, "Pt": 13.2, "O": 13.5}}, "structure": {"cell": {"a": 5.352, "b": 9.354, "c": 6.301, "beta": 106.42}, "sites": [["K", "4g", 0, 0.1653, 0], ["Mg", "2c", 0, 0, 0.5], ["Pt", "4h", 0, 0.334, 0.5], ["O", "4i", 0.2845, 0, 0.3319], ["O", "8j", 0.2246, 0.1709, 0.6674]], "relaxed_in": "r²SCAN", "starting_structure": "a guess, made by putting other elements into another crystal's structure, and relaxing or resizing it with learned potentials"}, "ground_state": {"method": "r²SCAN", "program": "our DFT code", "energy_above_hull_meV_per_atom": 0, "magnetic_order": "none"}, "notes_on_the_results": {"notes": ["The basins leave out 2% of the cell, where the density is under 0.001 electrons per bohr³."]}, "run_times": {"this_property": ["Our DFT code, r²SCAN single point with Bader charges (11 atoms, 240 k-points): 18 s on 4 vCPUs (Intel Xeon)."]}}